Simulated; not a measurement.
{"formula": "Gd4Zr3O12", "space_group": "P-1", "property": "orbital make-up of the electronic states", "method": {"name": "r²SCAN, with Löwdin's projections of the states", "program": "our DFT code", "known_error": "In our tests on 61 crystals, our DFT code and VASP agreed within 0.05 eV on a centre and 1 point on a share nine times in ten, but another choice of orbitals often changes a share by 10 to 60% of itself, and typically moves a centre by 0.1 eV, or by 0.3 for an early metal's d and 0.7 for a metal's p."}, "notes": ["Our DFT code projects the states on free atoms' orbitals, made orthogonal by Löwdin's method, and our own script averages over energy, so counts and shares are approximate.", "A shell's centre is the mean energy of the middle 80% of its filled states, over all its element's atoms, and its marks are the means around their 10% and 90% points. Its count includes its share of the bonds, so a formally empty shell has one too.", "What a shell has below the lowest energy that is counted, as in the 2s bands of N, O and F, is left out, so its count can be short.", "r²SCAN puts Gd's filled 4f states about 3 eV too high, and its empty ones too low.", "Energies are from the valence-band top, and states are counted down to −12 eV. A shell may have gaps between its marks, so its centre is a mean and needn't be a level. Weight in a distant band can pull a mark far out, and the centre too.", "The shares of the highest filled and the lowest empty state are means over any states that are degenerate with them. Those within 0.3 eV can differ, since a flatter band nearby can outweigh that state.", "The rest of the states lies in shells that aren't named, such as most elements' outer s, or in no orbital, as between the atoms. Most metals' empty p shells aren't projected on, so their neighbours' counts and shares take in part of that weight.", "The d shell of Gd is wide enough to take in part of the neighbours' states, so its weight in the filled states can be too high.", "These states are calculated without spin–orbit coupling, which would split Gd 4f.", "The remaining notes are on the crystal's structure and ground state.", "The gap in r²SCAN is typically 20 to 30% too narrow, by our tests.", "r²SCAN can choose the wrong magnetic order, or give one to a crystal that really has none."], "caution": "The crystal's structure or ground state is in some doubt; see the notes after the results.", "structure": {"cell": {"a": 6.422, "b": 6.518, "c": 12.87, "alpha": 99.2, "beta": 99.13, "gamma": 99.34}, "sites": [["Gd", "2i", 0.1152, 0.1327, 0.4005], ["Gd", "2i", 0.1917, 0.3887, 0.6819], ["Gd", "2i", 0.206, 0.3897, 0.1811], ["Gd", "2i", 0.3567, 0.6973, 0.9489], ["Zr", "2i", 0.1075, 0.1424, 0.9049], ["Zr", "2i", 0.3524, 0.6711, 0.448], ["Zr", "2i", 0.4901, 0.9928, 0.7464], ["O", "2i", 0.0612, 0.8344, 0.9618], ["O", "2i", 0.0684, 0.4113, 0.8431], ["O", "2i", 0.0926, 0.8176, 0.462], ["O", "2i", 0.0965, 0.4367, 0.3434], ["O", "2i", 0.1804, 0.0554, 0.7185], ["O", "2i", 0.187, 0.0316, 0.2046], ["O", "2i", 0.313, 0.3994, 0.0261], ["O", "2i", 0.3297, 0.4224, 0.5325], ["O", "2i", 0.4194, 0.0733, 0.9043], ["O", "2i", 0.4289, 0.7017, 0.2962], ["O", "2i", 0.4284, 0.685, 0.7788], ["O", "2i", 0.479, 0.1168, 0.41]], "relaxed_in": "r²SCAN", "starting_structure": "a guess, made by putting other elements into another crystal's structure, and relaxing or resizing it with learned potentials"}, "values": {"filled_shells": {"Gd 5d": {"electrons_per_atom": 1.2, "centre_eV": -2.52, "lower_mark_eV": -3.7, "upper_mark_eV": -0.9}, "Gd 4f": {"electrons_per_atom": 7.1, "centre_eV": -1.93, "lower_mark_eV": -2.4, "upper_mark_eV": -1.2}, "Zr 4d": {"electrons_per_atom": 1.7, "centre_eV": -2.95, "lower_mark_eV": -3.8, "upper_mark_eV": -1.3}, "O 2p": {"electrons_per_atom": 4.9, "centre_eV": -1.94, "lower_mark_eV": -3.5, "upper_mark_eV": -0.5}}, "shares_within_0.3_eV_of_the_valence_band_top_percent": {"O 2p": 83, "Gd 4f": 11, "Gd 5d": 2, "Zr 4d": 1, "the rest": 3}, "shares_within_0.3_eV_of_the_conduction_band_bottom_percent": {"Zr 4d": 53, "Gd 4f": 17, "Gd 5d": 15, "O 2p": 8, "the rest": 6}, "shares_of_the_highest_filled_state_percent": {"O 2p": 80, "Gd 4f": 14, "Gd 5d": 2, "Zr 4d": 1, "the rest": 3}, "shares_of_the_lowest_empty_state_percent": {"Zr 4d": 54, "Gd 5d": 12, "Gd 4f": 10, "O 2p": 9, "the rest": 15}}, "ground_state": {"method": "r²SCAN", "program": "our DFT code", "energy_above_hull_meV_per_atom": 11, "magnetic_order": "antiferromagnetic", "kind_of_order_is_decided_in_this_method": false}, "notes_on_the_results": {"notes": ["The remaining notes are on the crystal's structure and ground state.", "The crystal lies 11 meV per atom above another structure of this formula, one built by analogy with a form of Y₄Zr₃O₁₂, in space group P-1 too but with its atoms arranged differently.", "The magnetic order is undecided, since the lowest states are too close to rank with confidence."]}, "run_times": {"this_property": ["Our DFT code, r²SCAN single point with density of states (38 atoms, 48 k-points, 405-point k-mesh for the density of states, spin-polarised): 15 min on 16 vCPUs (AMD EPYC)."]}}